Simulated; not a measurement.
{"formula": "PdVSe5", "space_group": "Cmcm", "property": "Bader charges", "method": {"name": "r²SCAN+rVV10, with Bader's analysis of the density", "program": "our DFT code", "known_error": "In our tests on over 100 crystals, our DFT code's and VASP's mean charges of an element differed by 0.01 e in the median, and by about 0.3 e at most, in perchlorates, where our DFT code's match a calculation with all the electrons."}, "notes": ["Sites are numbered by element in the order of the structure's list, and are given only where an element's atoms differ by 0.05 e or more.", "A Bader charge is not an oxidation state: in a salt it's usually smaller, and in an alloy it also counts how the atoms share the space.", "Our own script averages the atoms' charges, and gives any maximum of the density on a bond between two like atoms of a non-metal or metalloid to those atoms.", "Electrons between the atoms, as in an electride, count as an atom's unless the density has a maximum there."], "values": {"mean_charges_e": {"Pd": 0.21, "V": 1.42, "Se": -0.33}, "charges_of_unlike_sites_e": {"Se1": -0.39, "Se2": -0.41, "Se3": -0.22}, "mean_basin_volumes_Å3": {"Pd": 15.9, "V": 9.2, "Se": 24.7}}, "structure": {"cell": {"a": 3.366, "b": 12.386, "c": 14.233}, "sites": [["Pd", "4a", 0, 0, 0], ["V", "4c", 0, 0.4896, 0.25], ["Se", "4c", 0, 0.8388, 0.25], ["Se", "8f", 0, 0.0979, 0.1545], ["Se", "8f", 0, 0.3874, 0.0873]], "relaxed_in": "r²SCAN+rVV10", "starting_structure": "a guess, made by putting other elements into a known structure and scaling its cell"}, "ground_state": {"method": "r²SCAN+rVV10", "program": "our DFT code", "energy_above_hull_meV_per_atom": 69, "magnetic_order": "none"}, "run_times": {"this_property": ["Our DFT code, r²SCAN+rVV10 single point with Bader charges (14 atoms, 300 k-points): 23 s on 16 vCPUs (AMD EPYC)."]}}